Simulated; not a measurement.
{"series": "Paramagnetic pairs with a vacancy of Al in wurtzite AlN, at the charge -2", "what_changes": "its partner (a small v is a vacancy)", "about": "These values are gathered from the members' own records, and the series may have further members that aren't given here. A pair of members is compared in the methods that have both. The methods disagree on it if two put it in opposite orders, each by more than any stated margin, and it's otherwise too close to tell if one is within that margin. Signs are counted likewise. A percentage is null where the mean size is within the margin. Agreement between methods doesn't show that they're right.", "quantities": [{"quantity": "the principal hyperfine coupling of ²⁷Al, for the shell and along the axis where it's largest in HSE06, in MHz", "methods_and_checks": ["These are calculated by DFT in VASP, in HSE06, a dielectric-dependent PBE0, r²SCAN and PBEsol, all at HSE06's static structure, with no spin–orbit coupling. Even in the hybrids, a small isotropic part can be off by tens of per cent or more for that reason, as each record's tests on radicals show. Each cell has one k-point. For the same spin density a coupling goes as 1/S. Against measured couplings, HSE06's median error in size was 7% for nuclei other than transition-metal guests' own, which passed our check, and 39% for those, which missed it: d³ and d⁵ ions were too small, and the d⁷ and d⁸ ions of Co, Ni and Cu too large."], "members": [{"member": "B_Al, S = 1/2", "HSE06": -30.1, "DD-PBE0": -29.8, "r²SCAN": -30.4, "PBEsol": -23.2}, {"member": "Ga_Al, S = 1/2", "HSE06": -30.7, "DD-PBE0": -30.5, "r²SCAN": -30.3, "PBEsol": -22.9}, {"member": "Sc_Al, S = 1/2", "HSE06": -31.0, "DD-PBE0": -30.8, "r²SCAN": -30.8, "PBEsol": -22.8}, {"member": "Y_Al, S = 1/2", "HSE06": -33.8, "DD-PBE0": -33.7, "r²SCAN": -33.3, "PBEsol": -26.8}], "agreement": {"margin": 1.0, "all methods": {"on_each_member's_sign": {"agree": 4, "disagree": 0}, "on_each_pair's_order": {"agree": 3, "disagree": 0, "too_close_to_tell": 3}}, "DD-PBE0 against HSE06": {"on_each_member's_sign": {"agree": 4, "disagree": 0}, "on_each_pair's_order": {"agree": 3, "disagree": 0, "too_close_to_tell": 3}, "mean_difference": 0.2, "mean_absolute_difference_as_percent_of_the_mean_size": 0.6, "mean_absolute_difference_in_changes_between_members_as_percent_of_their_mean_size": 5.3}, "r²SCAN against HSE06": {"on_each_member's_sign": {"agree": 4, "disagree": 0}, "on_each_pair's_order": {"agree": 3, "disagree": 0, "too_close_to_tell": 3}, "mean_difference": 0.2, "mean_absolute_difference_as_percent_of_the_mean_size": 1.1, "mean_absolute_difference_in_changes_between_members_as_percent_of_their_mean_size": 22.8}, "PBEsol against HSE06": {"on_each_member's_sign": {"agree": 4, "disagree": 0}, "on_each_pair's_order": {"agree": 3, "disagree": 0, "too_close_to_tell": 3}, "mean_difference": 7.47, "mean_absolute_difference_as_percent_of_the_mean_size": 23.8, "mean_absolute_difference_in_changes_between_members_as_percent_of_their_mean_size": 41.2}}}, {"quantity": "the principal hyperfine coupling of ¹⁴N, for the shell and along the axis where it's largest in HSE06, in MHz", "methods_and_checks": ["These are calculated by DFT in VASP, in HSE06, a dielectric-dependent PBE0, r²SCAN and PBEsol, all at HSE06's static structure, with no spin–orbit coupling. Even in the hybrids, a small isotropic part can be off by tens of per cent or more for that reason, as each record's tests on radicals show. Each cell has one k-point. For the same spin density a coupling goes as 1/S. Against measured couplings, HSE06's median error in size was 7% for nuclei other than transition-metal guests' own, which passed our check, and 39% for those, which missed it: d³ and d⁵ ions were too small, and the d⁷ and d⁸ ions of Co, Ni and Cu too large."], "members": [{"member": "B_Al, S = 1/2", "HSE06": 109.0, "DD-PBE0": 108.0, "r²SCAN": 130.0, "PBEsol": 80.2}, {"member": "Ga_Al, S = 1/2", "HSE06": 108.0, "DD-PBE0": 107.0, "r²SCAN": 125.0, "PBEsol": 79.0}, {"member": "Sc_Al, S = 1/2", "HSE06": 105.0, "DD-PBE0": 104.0, "r²SCAN": 123.0, "PBEsol": 75.1}, {"member": "Y_Al, S = 1/2", "HSE06": 98.8, "DD-PBE0": 98.2, "r²SCAN": 118.0, "PBEsol": 77.2}], "agreement": {"margin": 1.0, "all methods": {"on_each_member's_sign": {"agree": 4, "disagree": 0}, "on_each_pair's_order": {"agree": 4, "disagree": 1, "too_close_to_tell": 1}}, "DD-PBE0 against HSE06": {"on_each_member's_sign": {"agree": 4, "disagree": 0}, "on_each_pair's_order": {"agree": 5, "disagree": 0, "too_close_to_tell": 1}, "mean_difference": -0.9, "mean_absolute_difference_as_percent_of_the_mean_size": 0.9, "mean_absolute_difference_in_changes_between_members_as_percent_of_their_mean_size": 3.6}, "r²SCAN against HSE06": {"on_each_member's_sign": {"agree": 4, "disagree": 0}, "on_each_pair's_order": {"agree": 5, "disagree": 0, "too_close_to_tell": 1}, "mean_difference": 18.8, "mean_absolute_difference_as_percent_of_the_mean_size": 17.9, "mean_absolute_difference_in_changes_between_members_as_percent_of_their_mean_size": 39.3}, "PBEsol against HSE06": {"on_each_member's_sign": {"agree": 4, "disagree": 0}, "on_each_pair's_order": {"agree": 4, "disagree": 1, "too_close_to_tell": 1}, "mean_difference": -27.3, "mean_absolute_difference_as_percent_of_the_mean_size": 26.0, "mean_absolute_difference_in_changes_between_members_as_percent_of_their_mean_size": 74.7}}}]}